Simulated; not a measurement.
{"formula": "Cs2PdH4F10", "space_group": "P2_1/c", "property": "effective masses", "method": {"name": "r²SCAN without spin–orbit coupling or phonons, as the bare bands' conductivity masses, averaged over each edge's carriers at 300 K", "program": "The DFT code and BoltzTraP2 26.3.1"}, "notes": ["A carrier's mass is the harmonic mean over directions.", "The distance to the next band is the least at one k-point, among the states within 0.1 eV of the edge.", "A density-of-states mass gives the effective density of states at 300 K, and can lie under the conductivity mass where a band isn't parabolic.", "Values are capped at 50 mₑ. A heavier mass is only rough, and the interpolation's noise can make it far too light.", "Coordinates of k are in the reciprocal axes of the conventional cell.", "The remaining notes are on the crystal's structure and ground state.", "In our tests on compounds of Rh, Ir, Pd, Pt or Au with oxygen or a halogen, the gap in r²SCAN was typically 30 to 50% narrower than HSE06's, which may itself be too wide."], "caution": "Some of these results are doubtful; see the notes after them.", "values": {"electron_mass_mₑ": 5.9, "electron_masses_by_direction_mₑ": {"along c": 3.3, "along b": 4.8, "normal to the bc plane": "over 50"}, "electron_density_of_states_mass_mₑ": 7.1, "effective_density_of_conduction_states_at_300_K_per_cm3": 4.8e+20, "conduction_bottom_at": "zone-boundary point k = (0.5, 0, 0)", "distance_to_the_next_conduction_band_eV": 0.03, "hole_mass_mₑ": "over 50", "hole_masses_by_direction_mₑ": {"at 5° from c": 47, "along b": 48, "at 5° from the normal to the bc plane": "over 50"}, "hole_density_of_states_mass_mₑ": 27, "effective_density_of_valence_states_at_300_K_per_cm3": 3.4e+21, "valence_top_at": "Γ", "distance_to_the_next_valence_band_eV": 0.0}, "structure": {"cell": {"a": 7.813, "b": 6.959, "c": 10.296, "beta": 115.42}, "sites": [["Cs", "4e", 0.3645, 0.2177, 0.834], ["Pd", "2a", 0, 0, 0], ["H", "4e", 0.1822, 0.6036, 0.0046], ["H", "4e", 0.2254, 0.6996, 0.7686], ["F", "4e", 0.0131, 0.7379, 0.9468], ["F", "4e", 0.0455, 0.5809, 0.6907], ["F", "4e", 0.2679, 0.0239, 0.0642], ["F", "4e", 0.2866, 0.5155, 0.037], ["F", "4e", 0.3428, 0.7327, 0.3172]], "relaxed_in": "r²SCAN", "starting_structure": "a guess, made by putting other elements into another crystal's structure, and relaxing or resizing it with learned potentials"}, "ground_state": {"method": "r²SCAN", "program": "dft", "energy_above_hull_meV_per_atom": 0, "magnetic_order": "none"}, "notes_on_the_results": {"notes": ["Electrons, whose edge lies at the zone-boundary point k = (0.5, 0, 0): 3.33 mₑ along c, 4.81 along b and 1300 normal to the bc plane, with a harmonic mean of 5.89. Their density-of-states mass, with all bands and valleys, is 7.12 mₑ. At the edge's own wavevector, the next band lies 0.22 eV higher. Among the states within 0.1 eV of the edge, that vertical distance falls to about 0.03 eV.", "The valence band comes within 0.02 eV of its top at the zone-boundary point k = (0.5, 0, 0) too.", "Holes, whose edge lies at Γ: 46.6 mₑ at 5° from c, 47.6 along b and 110 at 5° from the normal to the bc plane, with a harmonic mean of 58. Their band comes within 0.02 eV of that edge at the zone-boundary point k = (0.5, 0, 0), where the gap counts as direct. Their density-of-states mass, with all bands and valleys, is 26.6 mₑ. At the edge's own wavevector, the next band lies 0.02 eV lower. Among the states within 0.1 eV of the edge, that vertical distance falls to zero.", "HSE06 puts the conduction bottom at Γ, so the electrons' masses may differ from these."], "on_the_method": {"known_error": "We have no test on bands as narrow as its electrons' and holes', whose masses depend strongly on the functional, and whose real carriers often hop as small polarons."}}, "run_times": {"this_property": ["r²SCAN single point with band energies, 5 runs (34 atoms, 24 k-points): from 18 s (bands at 35 k-points) to 79 s (bands at 320 k-points) on 16 vCPUs (Intel Xeon), summing to 3.5 min.", "BoltzTraP2, band interpolation and Boltzmann transport (34 atoms, 10 bands, 355 irreducible k-points): 4 s on 4 vCPUs (Intel Xeon).", "Together these used 57 vCPU-minutes."]}}